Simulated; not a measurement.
{"property": "energy of a planar fault", "host": "Cu3Au", "host_structure": "L1₂", "fault": "coherent twin boundary on (1 1 1)", "condition": "−2% of biaxial strain", "series": ["The coherent twin boundary on (1 1 1) in L1₂ Cu3Au, by biaxial strain"], "definition": "The energy is the excess over the perfect crystal, for each unit of the fault's area. The crystal is mirrored across the boundary. The strain lies in the fault's plane, and the crystal is free along the normal.", "method": "r²SCAN, with plane waves and PAW, in a periodic cell of 64 atoms with no vacuum, and two boundaries in its 35 Å. Its structure was searched for in the unstrained neutral crystal. The learned potential PET-MAD relaxed 4 shaken starts, and 4 in cells doubled in the plane. r²SCAN relaxed the ideal structure, the potential's lowest and a shake of the best, with the atoms and the cell's third vector free. No atom was added or removed. The best was then shaken and relaxed again with the biaxial strain, so a quite different form that this favours would be missed. The plane waves faded out smoothly about a cutoff of 450 eV, with Gaussian smearing of 0.2 eV, and energies are taken to zero width. It was relaxed on 8×8×1 k-points, and its energy is on 16×16×3. The DFT code's search for lower electronic states ran on each final structure, on the coarser mesh, and included magnetic ones. PBEsol, RPBE and LDA repeated it as single points on r²SCAN's structures, at 360, 360 and 360 eV. The structures were scaled by 0.994 for PBEsol, 1.024 for RPBE and 0.983 for LDA, which brings the pure host to that functional's own volume. There is no spin–orbit coupling, and no vibration or temperature. Neighbours are listed out to 3.22 Å, or to 1.22 times the nearest one's distance if that is more.", "known_errors": "Boundaries of this sort haven't been checked against measurements. Cells half as long again moved 14 faults' energies by 1.2 mJ/m² (0.5%) on average, and at most by 9 (2.5%). A search with about three times the starts changed none of 19 boundaries drawn at random. A metal's expansion is an estimate, corrected by the finer mesh's stress and a guessed stiffness, and can differ by 0.05 Å from its relaxed structure's. The effect of strain or of carriers hasn't been checked against measurements.", "fault_energy_mJ_per_m2": {"r2SCAN": 18.2, "PBEsol": 21.6, "RPBE": 16.3, "LDA": 23.0}, "agreement": "The methods agree on the sign. They span 6.7, or 34% of their mean size.", "at_the_fault_r2SCAN": {"energy_for_each_cell_of_the_plane_meV": 26.3, "area_of_that_cell_ang2": 23.19, "on_the_coarser_mesh_mJ_per_m2": -19.7, "expansion_along_the_normal_ang": 0.01, "nearest_inequivalent_atoms": [{"element": "Au", "height_ang": -4.4, "neighbours_ang": "6 Cu at 2.587, 6 Cu at 2.656", "bader_charge_e": -0.58}, {"element": "Cu", "height_ang": -4.39, "neighbours_ang": "2 Cu at 2.583, 2 Au at 2.587, 2 Cu at 2.592, 2 Au at 2.656, 4 Cu at 2.657", "bader_charge_e": 0.19}, {"element": "Au", "height_ang": -2.2, "neighbours_ang": "6 Cu at 2.587, 3 Cu at 2.655, 3 Cu at 2.680", "bader_charge_e": -0.57}, {"element": "Cu", "height_ang": -2.2, "neighbours_ang": "2 Cu at 2.584, 2 Au at 2.587, 2 Cu at 2.591, 2 Cu at 2.647, 2 Cu at 2.656, 2 Au at 2.659", "bader_charge_e": 0.19}, {"element": "Cu", "height_ang": 0.0, "neighbours_ang": "2 Cu at 2.526, 2 Au at 2.588, 6 Cu at 2.647, 2 Au at 2.680", "bader_charge_e": 0.18}, {"element": "Au", "height_ang": 0.0, "neighbours_ang": "6 Cu at 2.588, 6 Cu at 2.659", "bader_charge_e": -0.57}]}, "perfect_crystal_r2SCAN": {"space_group": "Pm-3m (221)", "unstrained_cell_to_which_the_indices_refer": {"a_ang": 3.734, "b_ang": 3.734, "c_ang": 3.734, "alpha": 90.0, "beta": 90.0, "gamma": 90.0}, "bulk_modulus_at_fixed_shape_and_sites_GPa": 161, "stress_xx_yy_zz_GPa_tension_positive": [-6.4, -6.4, 0.0], "atoms": [{"element": "Cu", "neighbours_ang": "2 Au at 2.587, 4 Cu at 2.587, 2 Au at 2.654, 4 Cu at 2.654", "bader_charge_e": 0.19}, {"element": "Au", "neighbours_ang": "6 Cu at 2.587, 6 Cu at 2.654", "bader_charge_e": -0.57}]}, "structure_r2SCAN": {"space_group": "P6_3/mmc (194)", "cell_ang": [[5.175, 0.0, 0.0], [2.587, 4.482, 0.0], [0.0, 0.0, 35.157]], "atoms_ang": ["Au 5.174 2.991 -0.014", "Cu 1.293 0.750 -0.014", "Cu 2.586 2.991 -0.014", "Cu 3.880 0.750 -0.014", "Au 2.586 1.497 2.181", "Cu 6.466 3.737 2.185", "Cu 5.174 1.498 2.185", "Cu 3.881 3.737 2.185", "Au -0.001 0.003 4.378", "Cu 3.878 2.243 4.381", "Cu 2.586 0.006 4.381", "Cu 1.295 2.243 4.381", "Au 5.174 2.991 6.574", "Cu 1.291 0.749 6.577", "Cu 2.586 2.993 6.577", "Cu 3.882 0.749 6.577", "Cu 3.850 3.755 8.775", "Cu 5.174 1.462 8.775", "Cu 6.498 3.755 8.775", "Au 2.586 1.497 8.775", "Cu 3.882 0.749 10.973", "Cu 2.586 2.993 10.973", "Cu 1.291 0.749 10.973", "Au 5.174 2.991 10.976", "Cu 1.295 2.243 13.169", "Cu 2.586 0.006 13.169", "Cu 3.878 2.243 13.169", "Au -0.001 0.003 13.173", "Cu 3.881 3.737 15.366", "Cu 5.174 1.498 15.366", "Cu 6.466 3.737 15.366", "Au 2.586 1.497 15.369", "Cu 3.880 0.750 17.565", "Cu 2.586 2.991 17.565", "Cu 1.293 0.750 17.565", "Au 5.174 2.991 17.565", "Cu 1.291 2.244 19.763", "Cu 2.586 0.002 19.763", "Cu 3.881 2.244 19.763", "Au -0.001 0.003 19.760", "Cu 3.878 3.739 21.960", "Cu 5.174 1.494 21.960", "Cu 6.470 3.739 21.960", "Au 2.586 1.497 21.956", "Cu 3.878 0.751 24.156", "Cu 2.586 2.989 24.156", "Cu 1.294 0.751 24.156", "Au 5.174 2.991 24.153", "Cu 1.323 2.226 26.354", "Cu 2.586 0.038 26.354", "Cu 3.850 2.226 26.354", "Au -0.001 0.003 26.354", "Au 5.174 2.991 28.555", "Cu 1.294 0.751 28.552", "Cu 2.586 2.989 28.552", "Cu 3.878 0.751 28.552", "Au 2.586 1.497 30.751", "Cu 6.470 3.739 30.748", "Cu 5.174 1.494 30.748", "Cu 3.878 3.739 30.748", "Au -0.001 0.003 32.948", "Cu 3.881 2.244 32.944", "Cu 2.586 0.002 32.944", "Cu 1.291 2.244 32.944"]}, "run_times": ["r²SCAN relaxation of the perfect crystal, in the DFT code (4 atoms): 24 s on 8 vCPUs (AMD EPYC).", "a search of a boundary's structures on the learned potential PET-MAD (64 atoms): 56 s on 16 vCPUs (Intel Xeon).", "r²SCAN relaxation of a fault, with single points of it and of the perfect crystal, in the DFT code (64 atoms): 2,063 s on 16 vCPUs (Intel Xeon).", "r²SCAN relaxation of a fault under its strain or carriers, with single points of it and of the perfect crystal, in the DFT code (64 atoms): 1,665 s on 16 vCPUs (AMD EPYC).", "PBEsol search for the perfect crystal's volume, in the DFT code (4 atoms): 5 s on 8 vCPUs (AMD EPYC).", "PBEsol single points on r²SCAN's structures, in the DFT code (64 atoms): 375 s on 16 vCPUs (AMD EPYC).", "RPBE search for the perfect crystal's volume, in the DFT code (4 atoms): 9 s on 8 vCPUs (AMD EPYC).", "RPBE single points on r²SCAN's structures, in the DFT code (64 atoms): 661 s on 16 vCPUs (Intel Xeon).", "LDA search for the perfect crystal's volume, in the DFT code (4 atoms): 6 s on 8 vCPUs (AMD EPYC).", "LDA single points on r²SCAN's structures, in the DFT code (64 atoms): 1,120 s on 16 vCPUs (Intel Xeon)."]}